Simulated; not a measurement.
{"formula": "La7Ru4C9", "space_group": "C2/m", "property": "Bader charges", "method": {"name": "r²SCAN, with Bader's analysis of the density", "program": "our DFT code", "known_error": "In our tests on over 100 crystals, our DFT code's and VASP's mean charges of an element differed by 0.01 e in the median, and by about 0.3 e at most, in perchlorates, where our DFT code's match a calculation with all the electrons."}, "notes": ["Sites are numbered by element in the order of the structure's list, and are given only where an element's atoms differ by 0.05 e or more.", "A Bader charge is not an oxidation state: in a salt it's usually smaller, and in an alloy it also counts how the atoms share the space.", "Our own script averages the atoms' charges, and gives any maximum of the density on a bond between two like atoms of a non-metal or metalloid to those atoms.", "Electrons between the atoms, as in an electride, count as an atom's unless the density has a maximum there."], "structure": {"cell": {"a": 11.988, "b": 5.425, "c": 11.946, "beta": 110.69}, "sites": [["La", "2a", 0, 0, 0], ["La", "4i", 0.1411, 0, 0.6181], ["La", "4i", 0.1443, 0, 0.3208], ["La", "4i", 0.3721, 0, 0.1558], ["Ru", "4i", 0.3595, 0, 0.859], ["Ru", "4i", 0.4355, 0, 0.5717], ["C", "2b", 0, 0.5, 0], ["C", "4i", 0.0814, 0, 0.8209], ["C", "4i", 0.1988, 0, 0.8578], ["C", "4i", 0.3926, 0, 0.3882], ["C", "4i", 0.3863, 0, 0.7102]], "relaxed_in": "r²SCAN", "starting_structure": "a guess, made by putting other elements into another crystal's structure, and relaxing or resizing it with learned potentials"}, "values": {"mean_charges_e": {"La": 1.56, "Ru": -0.16, "C": -1.14}, "charges_of_unlike_sites_e": {"La1": 1.61, "La2": 1.43, "La3": 1.52, "La4": 1.69, "C1": -1.27, "C2": -0.9, "C3": -0.98, "C4": -1.34, "C5": -1.26}, "mean_basin_volumes_Å3": {"La": 22.1, "Ru": 21.8, "C": 13.5}}, "ground_state": {"method": "r²SCAN", "program": "our DFT code", "energy_above_hull_meV_per_atom": 0, "magnetic_order": "none"}, "run_times": {"this_property": ["Our DFT code, r²SCAN single point with Bader charges (20 atoms, 288 k-points): 31 s on 16 vCPUs (AMD EPYC)."]}}